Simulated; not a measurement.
{"property": "how strain changes a point defect's energies", "host": "monoclinic HfO2", "formula": "HfO2", "defect": "Y on a site of Hf", "symbol": "Y_Hf", "method": "Plane-wave PAW DFT, in a supercell of 144 sites with one k-point away from Γ, Gaussian smearing of 0.01 eV and no symmetry, at 0 K and without vibrations, dispersion or spin–orbit coupling. Each charge starts from its own lowest site, structure and spin, which a search of many sites, rebonded shapes and random moves had found in r²SCAN and HSE06, without strain and with an older build. HSE06 relaxed the atoms to 0.005 eV/Å without strain, and to 0.01 at each strain of the series. DD-r²SCAN and r²SCAN each moved the atoms again, without strain. Each method has its own lattice and elastic constants, and its cutoff's middle is 510 eV in HSE06, 570 eV in DD-r²SCAN and 570 eV in r²SCAN. DD-r²SCAN is a dielectric-dependent global hybrid on r²SCAN, whose 22.0% of exact exchange is the inverse of r²SCAN's optical permittivity. Each relaxed cell was searched for lower electronic states. A strained one starts from the unstrained structure and magnetic order, so another form may come lower under strain. Dipoles come from the stress less the perfect supercell's, averaged over the defect's own symmetry. Charged formation energies have Kumagai and Oba's correction, with r²SCAN's static permittivity and its slope in the strain. Their dipoles take the band edge's own slope, in place of the program's estimated offset.", "known_error": "Against measurements, and as a share of their mean size, HSE06 missed the volumes of 12 dopants in Si, Ge, GaAs and diamond by 20% on average, the pressure shifts of 16 levels in Si, Ge, GaAs and InP by 19%, and the traceless dipoles of 6 defects in Si and diamond by 26%, with every clear sign right. Most of those levels' shifts are largely the band's own. No other host was checked, and so no oxide or nitride.", "definitions": "Strain and stress are positive in tension. The conventional cell's a lies along x and its b in the plane of x and y, and tensors are listed as xx, yy, zz, yz, xz and xy. The elastic dipole is minus the formation energy's slope in the strain, with the atoms' chemical potentials fixed. The relaxation volume is that energy's slope in the pressure, where 1 Å³ is 6.24 meV/GPa. It's the crystal's change of volume at a fixed number of sites. An atom's listed neighbours are only its nearest, and may leave out bonds that are over about a tenth longer. A charged defect's values depend on where its electrons go, and have the Fermi level tied to the valence band's top unless they name the conduction band. Where a strain splits either edge, dipoles and slopes take its mean, while the series takes the highest valence state and the lowest conduction one. Under biaxial strain the crystal is a film on the named plane with a free face, and under uniaxial stress a bar along the named direction with free sides, both by linear elasticity. The values hold only for the printed form and its copies under the host's symmetry. Any form on an unlike site or along an unlike bond wasn't strained, though it can lie close in energy and have slopes of the other sign.", "notes": ["By the search it can also take the charge 0 and +1, at which it wasn't strained."], "host_crystal": {"space_group": "P2_1/c", "a_b_c_Å": {"HSE06": [5.127, 5.174, 5.302], "DD-r²SCAN": [5.102, 5.164, 5.274], "r²SCAN": [5.113, 5.182, 5.295]}, "β_in_HSE06_degrees": 99.6, "volume_per_atom_Å3": {"HSE06": 11.56, "DD-r²SCAN": 11.42, "r²SCAN": 11.53}, "bulk_modulus_GPa": {"HSE06": 209, "DD-r²SCAN": 202, "r²SCAN": 195}, "elastic_constants_in_HSE06_GPa": {"C11": 358, "C12": 180, "C13": 107, "C15": 45, "C22": 421, "C23": 174, "C25": -9, "C33": 305, "C35": 2, "C44": 97, "C46": -11, "C55": 101, "C66": 141}, "band_gap_eV": {"HSE06": 5.72, "DD-r²SCAN": 6.59, "r²SCAN": 4.59}, "gap_under_pressure_meV_per_GPa": {"HSE06": 0.4, "DD-r²SCAN": 7.8, "r²SCAN": 5.4}, "dipole_to_add_per_unit_charge_for_the_conduction_band_in_HSE06_eV": [0.9, 1.7, -2.1, 0.0, -2.7, 0.0]}, "states": [{"charge": -1, "net_spin_μB": 0, "structure_in_HSE06": {"point_group_within_0.1_Å": "1", "in_words": "One Y has 7 O at 2.16 to 2.35 Å, and lies on a site of Hf, which in the perfect crystal has 7 neighbours at a mean 2.15 Å.", "nearest_atoms_Å": ["Y 0.00 0.00 0.00", "O -1.83 -1.10 -0.35", "O -1.21 1.63 0.76", "O 0.72 -1.52 1.48", "O -0.78 0.72 -2.00", "O 1.65 1.20 -1.05", "O 1.17 -1.58 -1.24", "O 1.18 1.12 1.69"]}, "Bader_charges_and_volumes_in_HSE06": "Y +2.26 e and 11.4 Å³; the perfect host's Hf +2.77 e and 9.8 Å³; the perfect host's O -1.39 e and 12.5 Å³", "elastic_dipole_eV": {"HSE06": [12.5, 9.5, 6.3, 0.1, 0.6, -1.5], "DD-r²SCAN": [13.4, 10.0, 7.5, 0.2, 0.6, -1.5], "r²SCAN": [12.8, 9.7, 7.0, 0.1, 0.7, -1.4]}, "relaxation_volume_Å3": {"HSE06": 7.0, "DD-r²SCAN": 7.9, "r²SCAN": 7.8}, "relaxation_volume_with_the_Fermi_level_at_the_conduction_band_Å3": {"HSE06": 6.9, "DD-r²SCAN": 6.7, "r²SCAN": 6.9}, "slopes_of_the_formation_energy": {"meV_per_%_of_biaxial_strain": {"(0 0 1)": {"HSE06": -159, "DD-r²SCAN": -160, "r²SCAN": -156}}, "meV_per_%_of_strain_under_uniaxial_stress": {"[1 0 0]": {"HSE06": -78, "DD-r²SCAN": -85, "r²SCAN": -80}}}}], "agreement_of_the_methods": "Each of the defect's volumes and slopes has 3 methods. Of the 4 that aren't close to zero, they agree on every sign, and their range is a median 6% of the largest size.", "series_in_HSE06": {"hydrostatic_pressure": {"volume_change_%": [-1.5, 0.0, 1.5], "pressure_GPa": [3.05, 0.0, -3.16], "band_gap_eV": [5.732, 5.718, 5.723], "charge_-1": {"change_in_formation_energy_meV": [143, 0, -135], "mean_distance_from_Y_to_its_7_nearest_O_Å": [2.248, 2.258, 2.27]}}, "biaxial_strain_on_(0 0 1)": {"strain_%": [-2.0, -1.0, 0.0, 1.0, 2.0], "stress_GPa": [-8.91, -4.41, 0.0, 4.24, 8.28], "volume_change_per_unit_strain": 1.08, "band_gap_eV": [5.882, 5.782, 5.718, 5.67, 5.63], "rise_of_the_valence_top_beyond_its_mean_slope_meV": [-37, -8, 0, -7, -28], "charge_-1": {"change_in_formation_energy_meV": [343, 165, 0, -152, -290], "mean_distance_from_Y_to_its_7_nearest_O_Å": [2.241, 2.249, 2.258, 2.268, 2.277]}}, "uniaxial_stress_along_[1 0 0]": {"strain_%": [-1.0, 0.0, 1.0], "stress_GPa": [-2.48, 0.0, 2.59], "volume_change_per_unit_strain": 0.49, "band_gap_eV": [5.737, 5.718, 5.7], "charge_-1": {"change_in_formation_energy_meV": [78, 0, -80], "mean_distance_from_Y_to_its_7_nearest_O_Å": [2.256, 2.258, 2.261]}}}, "run_times": ["HSE06 relaxation and search for lower states of the perfect supercell, in the DFT code (144 atoms): 42 s on one H200.", "HSE06 relaxation and search for lower states, in the DFT code (144 atoms): 47 s on one H200.", "HSE06 relaxations and searches for lower states under strain of the perfect supercell, in the DFT code, 2 runs (144 atoms): 76 to 92 s each on one H200.", "HSE06 relaxations and searches for lower states under strain of the perfect supercell, in the DFT code (144 atoms): 138 s on one H100.", "HSE06 relaxations and searches for lower states under strain, in the DFT code (144 atoms): 247 s on one H200.", "DD-r²SCAN relaxation and search for lower states of the perfect supercell, in the DFT code (144 atoms): 56 s on one H200.", "DD-r²SCAN relaxation and search for lower states, in the DFT code (144 atoms): 61 s on one H200.", "r²SCAN relaxation and search for lower states of the perfect supercell, in the DFT code (144 atoms): 178 s on 16 vCPUs (AMD EPYC).", "r²SCAN relaxation and search for lower states, in the DFT code (144 atoms): 242 s on 16 vCPUs (Intel Xeon)."]}